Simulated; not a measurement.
{"title": "Ordered monolayers of R–SH (R = octadecyl) on bare monoclinic ZrO₂(001)", "method": "Plane-wave PAW DFT in VASP 6.6.1, at 0 K with no vibrations. rev-vdW-DF2 relaxed the structures, and r²SCAN+rVV10, optB88-vdW and BEEF-vdW are single points on those. The three vdW-DFs use VASP's recommended PAW datasets at 500 eV, and r²SCAN+rVV10 harder ones at 600 eV. The single points have real-space projectors, a dipole correction and on a metal a finer mesh of k-points than the relaxations. Smearing is Gaussian, of 0.15 eV on a metal and otherwise 0.03, and energies are extrapolated to none. At each density, rigid molecules with extended chains were packed from random starts, the learned potential PET-MAD-S with D3 relaxed and varied the best of those, and DFT relaxed the lowest few. The free molecule is the lowest of up to four conformers, with its chain extended. A second search on the potential began from the lowest arrangements of the heads and their protons that it had found with ethyl tails.", "known_errors": "This kind of calculation missed our marks against measured monolayers, each of which was compared at its measured density, or else at the one with the lowest energy per molecule. For 33 layers the change of work function was off by 0.5 to 0.6 eV (69 to 87%, by the functional), mostly too negative, which is about as poor as guessing one value. Only 8 of those were measured from a clean face, and there rev-vdW-DF2 was off by 0.4 eV (56%). The tilts of 22 were off by 23° (109%), mostly too large. The thicknesses of 13 were off by 18%, and the densities of 18 by 19%, both mostly too small. The energies are unchecked. A second, harder search of 55 random layers found a packing over 0.1 eV lower for 3 of them, by up to 0.3 eV (16%). It moved their changes of work function, which depend strongly on the packing, by about 0.14 eV (12%) on average, and by up to 1.6 eV. Finer k-points moved 16 layers' energies by at most 0.02 eV (0.3% on average). The layer is a perfect crystal with at most three molecules in its cell, on a flat face. So small a cell can space the heads unevenly, which overstates a layer's crowding. A real layer has disordered chains, domains and pinholes, and may rebuild the face, as thiolates do on Cu, Ag and Au by binding adatoms. The search started from the stated form of the head, with acidic protons free to move, so another form may be lower. No barrier to forming the layer, or to its falling apart, was calculated. The energies leave out the entropy that a gas loses on binding, and any solvent, so they don't by themselves say which density forms. ", "face": {"name": "bare monoclinic ZrO₂(001)", "made": "The slab was cut from the bulk crystal, with 4 trilayers, of which the lowest is held. Its back is bare and relaxed. It keeps the lattice constants of r²SCAN+rVV10, and was relaxed again in each layer's own cell.", "reference": "In some cells the clean face takes another form, which in rev-vdW-DF2 lowers its energy by 0.14 eV per nm², and changes its work function by +0.34 eV. The energies and changes of work function all count from that form, whose gain per area and vacuum level are from runs in one such cell."}, "molecule": {"formula": "C₁₈H₃₈S", "smiles": "SCCCCCCCCCCCCCCCCCC", "R": "octadecyl"}, "equation": "R–SH → RS* + H*", "notation": "* marks what is on the face, and a negative energy is downhill from the clean face and the gas. The H* is on one of the face's anions. A tilt is from the face's normal, and the thickness runs from the clean face's highest atom to each molecule's highest, both other than H, and is averaged over the cell's molecules. The change of work function is that of the vacuum level over the face, against that under the slab. It leaves out band bending.", "layers": [{"molecules_per_nm²": 3.73, "area_per_molecule_Å²": 26.8, "molecules_in_the_cell": 1, "k_points": "3×3", "energy_of_the_equation_per_molecule_eV": {"rev-vdW-DF2": -2.88, "r²SCAN+rVV10": -3.11, "optB88-vdW": -3.56, "BEEF-vdW": -2.03}, "energy_per_area_in_rev-vdW-DF2_eV_per_nm²": -10.7, "change_of_work_function_eV": {"rev-vdW-DF2": -1.42, "r²SCAN+rVV10": -1.4, "optB88-vdW": -1.42, "BEEF-vdW": -1.35}, "tilt_of_each_tail_degrees": [50], "thickness_Å": 16.1, "gauche_bonds_within_the_cell's_tails": 0, "each_molecule's_bonds_to_the_face_Å": ["S–Zr 2.64, S–Zr 2.94"], "packings_relaxed_with_the_potential": 194, "DFT's_other_packings_above_it_eV_per_molecule": [0.02, 0.06]}, {"molecules_per_nm²": 2.48, "area_per_molecule_Å²": 40.2, "molecules_in_the_cell": 2, "k_points": "2×3", "energy_of_the_equation_per_molecule_eV": {"rev-vdW-DF2": -2.8, "r²SCAN+rVV10": -3.02, "optB88-vdW": -3.47, "BEEF-vdW": -2.16}, "energy_per_area_in_rev-vdW-DF2_eV_per_nm²": -7.0, "change_of_work_function_eV": {"rev-vdW-DF2": -0.93, "r²SCAN+rVV10": -0.92, "optB88-vdW": -0.93, "BEEF-vdW": -0.88}, "tilt_of_each_tail_degrees": [65, 65], "thickness_Å": 11.5, "gauche_bonds_within_the_cell's_tails": 0, "each_molecule's_bonds_to_the_face_Å": ["S–Zr 2.58", "S–Zr 2.65, S–Zr 2.79"], "packings_relaxed_with_the_potential": 451, "DFT's_other_packings_above_it_eV_per_molecule": [0.1, 0.12, 0.13], "notes_on_the_results": {"doubts": ["One of the face's O has moved by 1.7 Å under the layer, and the values include that change of the face."]}}], "between_the_densities": {"molecules_per_nm²_with_the_lowest_energy_per_molecule": {"rev-vdW-DF2": 3.73, "r²SCAN+rVV10": 3.73, "optB88-vdW": 3.73, "BEEF-vdW": 2.48}, "one_density_is_within_0.05_eV_of_the_lowest_in_every_method": false, "energy_of_each_added_molecule_eV": {"from 2.48 to 3.73 per nm²": {"rev-vdW-DF2": -3.0, "r²SCAN+rVV10": -3.3, "optB88-vdW": -3.7, "BEEF-vdW": -1.8}}, "note": "An added molecule's energy is a small difference between two layers, which magnifies their errors several times."}, "structure_of_one_layer": {"molecules_per_nm²": 3.73, "cell_Å": [[5.128, 0.0, 0.0], [0.0, 5.232, 0.0], [0.0, 0.0, 54.0]], "atoms_Å": ["O 4.07 3.73 1.00 held", "O 1.31 1.07 1.24 held", "Zr 2.83 5.00 1.90 held", "Zr 0.12 2.43 2.08 held", "O 1.55 3.73 2.69 held", "O 3.70 1.30 2.99 held", "O 3.97 3.99 3.59", "O 0.91 1.60 4.01", "Zr 2.52 2.83 4.50", "Zr 4.81 0.21 4.84", "O 1.28 4.21 5.31", "O 3.24 1.30 5.78", "O 3.66 3.86 6.21", "O 0.47 0.95 6.75", "Zr 2.13 5.00 7.15", "Zr 4.38 2.38 7.54", "O 0.91 3.57 7.94", "O 2.85 1.25 8.46", "O 3.27 3.93 8.86", "O 0.03 1.71 9.50", "Zr 1.67 2.90 9.87", "Zr 4.04 0.13 10.11", "O 0.57 4.37 10.57", "O 2.51 1.32 11.04", "S 3.09 4.02 12.19", "C 4.44 2.93 12.79", "C 4.08 2.09 14.01", "C 5.27 1.23 14.43", "C 4.96 0.29 15.60", "C 6.19 -0.51 16.05", "C 5.89 -1.47 17.21", "C 7.13 -2.22 17.69", "C 6.84 -3.19 18.84", "C 8.09 -3.91 19.34", "C 7.82 -4.89 20.49", "C 9.09 -5.58 21.00", "C 8.83 -6.56 22.15", "C 10.11 -7.22 22.67", "C 9.87 -8.19 23.82", "C 11.16 -8.84 24.32", "C 10.96 -9.82 25.48", "C 12.27 -10.43 25.98", "C 12.07 -11.42 27.13", "H 4.75 2.27 11.96", "H 5.31 3.58 13.02", "H 3.22 1.43 13.79", "H 3.76 2.74 14.84", "H 6.12 1.89 14.70", "H 5.60 0.62 13.57", "H 4.15 -0.40 15.31", "H 4.58 0.88 16.46", "H 6.59 -1.07 15.19", "H 6.99 0.19 16.36", "H 5.46 -0.90 18.05", "H 5.11 -2.19 16.90", "H 7.90 -1.50 18.01", "H 7.57 -2.78 16.84", "H 6.38 -2.64 19.68", "H 6.09 -3.94 18.52", "H 8.84 -3.16 19.67", "H 8.56 -4.46 18.50", "H 7.34 -4.35 21.32", "H 7.09 -5.65 20.16", "H 9.58 -6.11 20.16", "H 9.81 -4.81 21.33", "H 8.33 -6.03 22.98", "H 8.12 -7.34 21.81", "H 10.82 -6.43 22.99", "H 10.61 -7.75 21.84", "H 9.16 -8.98 23.50", "H 9.38 -7.66 24.66", "H 11.65 -9.37 23.48", "H 11.87 -8.05 24.63", "H 10.45 -9.30 26.32", "H 10.27 -10.62 25.17", "H 12.95 -9.62 26.30", "H 12.77 -10.94 25.14", "H 13.02 -11.86 27.46", "H 11.40 -12.25 26.83", "H 11.61 -10.92 28.00", "H 2.37 1.22 12.00"]}, "run_times": ["rev-vdW-DF2 relaxation of a molecule in VASP, with the learned potential PET-MAD-S choosing the steps, 2 runs (57 atoms): 484 to 577 s each on 32 vCPUs (AMD EPYC).", "single points of a molecule in VASP, in rev-vdW-DF2, optB88-vdW, BEEF-vdW (57 atoms): 556 s on 32 vCPUs (AMD EPYC).", "single points of a molecule in VASP, in r²SCAN+rVV10 (57 atoms): 564 s on 32 vCPUs (AMD EPYC).", "search over packings with the learned potential PET-MAD-S and D3, 6 runs (33 to 81 atoms): 112 to 759 s each on 16 vCPUs (AMD EPYC, Intel Xeon).", "rev-vdW-DF2 relaxation in VASP, with the learned potential PET-MAD-S choosing the steps, 9 runs (72 to 186 atoms): 419 to 4,725 s each on 32 vCPUs (AMD EPYC, Intel Xeon).", "rev-vdW-DF2 relaxation in VASP, with the learned potential PET-MAD-S choosing the steps, 2 runs (24 atoms): 331 to 479 s each on 16 vCPUs (AMD EPYC, Intel Xeon).", "single points in VASP, in rev-vdW-DF2, optB88-vdW, BEEF-vdW, 3 runs (72 to 186 atoms): 306 to 1,714 s each on 32 vCPUs (AMD EPYC, Intel Xeon).", "single points in VASP, in r²SCAN+rVV10, 4 runs (24 to 186 atoms): 242 to 2,313 s each on 32 vCPUs (AMD EPYC, Intel Xeon).", "single points in VASP, in rev-vdW-DF2, with spin, 2 runs (81 to 186 atoms): 1,078 to 2,409 s each on 32 vCPUs (AMD EPYC).", "single points in VASP, in rev-vdW-DF2, optB88-vdW, BEEF-vdW (24 atoms): 437 s on 16 vCPUs (Intel Xeon).", "search over packings with the learned potential PET-MAD-S and D3, 6 runs (90 to 186 atoms): 479 to 1,903 s each on 32 vCPUs (AMD EPYC, Intel Xeon)."]}